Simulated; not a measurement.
{"material": "Cmc2₁ Si₂N₂O(100) on Pnma Ca₂SiO₄(010)", "family": "junctions of semiconductors and insulators", "design": {"substrate": "Ca2SiO4", "film": "Si2N2O", "fit": 1}, "method": "One abrupt interface between two stoichiometric slabs in vacuum, at 0 K, with the film strained to the substrate. Indices are on the axes of each space group's standard setting. Each crystal was relaxed beforehand in r²SCAN+rVV10 in VASP. The learned potential PET-MAD ranked its faces and endings, and with D3 chose the arrangement, and but for magnetic metals and some other magnets set the film's thinning and inner displacements and each slab's far face, which DFT holds as they are. r²SCAN+rVV10 in our DFT code (PAW, 480 eV, dipole correction) relaxed up to 6 Å on each side of the interface, and the same atoms of each slab alone, for up to three pairs of endings. The values are those of the pair with the highest work of separation less the cost of its two cuts, which is the potential's less what the bare slabs gain in DFT. That pair's bare film is then compared, by its shape, with a table, made once beforehand, of the substrates that this library's calculations relaxed for the same cut of its face. Here the most like of them lies clearly above the lowest in a cell that tiles this one, of those with no more paired anions. So the film is also started from that lowest slab, strained to fit, and relaxed and run in the same way as the search's. It ends 0.30 J/m² lower, so the work of separation, the film's bare levels and the dipole are that film's. The field that carries the film's band edges to the interface in the joined cell is still fitted with the search's own film. Band edges are those of the unstrained bulk crystals in HSE06, plus any spin–orbit shift, lined up by the atoms' potentials in each slab's middle, and followed to the interface along any field there.", "check_against_measurements": {"summary": "The valence offsets were compared with published measurements on 103 pairs, whatever face was measured, and the conduction offsets on 40, many of them derived from measured gaps. They were 0.91 and 0.93 eV off (root mean square). Half of the valence offsets were within 0.38 eV, but 19 missed by over 1 eV, and the worst by 3.9 eV. Sorted afterwards, those with a face that is said to be made neutral by a partly filled plane, or with a warning of a field, did no better than predicting no change, and those with a gap of over 6 eV were about 1.2 eV off. The work and the dipole are unchecked. About a fifth of the library was added after this comparison: most of its magnets, ordered alloys and semimetals, every crystal of over 24 atoms, and those with Pr, Nd or a noble gas.", "properties": {"valence offset": {"bar": "missed, with a mean error in a change of 0.92 eV, against a bar of 0.35 and 1.76 for predicting no change", "least_change_taken_as_resolved": "0.95 eV"}, "conduction offset": {"bar": "missed, with a mean error in a change of 0.70 eV, against a bar of 0.35 and 1.42 for predicting no change", "least_change_taken_as_resolved": "0.95 eV"}}}, "warnings": ["Only those faces of Ca₂SiO₄ that have small cells were tried, so it may have one of lower energy.", "Nothing tests how far the two crystals would react in time, or whether this interface could be grown. Other faces, endings or oxygen contents can give very different values."], "caution": "Some of these results are doubtful; see the notes after them.", "substrate": {"formula": "Ca2SiO4", "space_group": "Pnma", "lattice_lengths_A": [11.174, 6.745, 5.072], "face": "(010)", "cells_in_the_ending": 1, "outer_planes_before_relaxing": "Ca, O₂ at 0.4 Å, Ca₂Si₂O₄ at 1.7 Å (the cut goes through a plane of Ca₂, and leaves it partly filled, with Ca)", "on_the_relaxed_bare_face": "each element's outermost atom lies at a depth of 0.0 Å for Ca, 0.0 Å for O and 1.4 Å for Si", "hse06_gap_eV": 5.93, "r2scan_rvv10_gap_without_spin_orbit_coupling_eV": 4.7, "spin_orbit_coupling_included": false, "bare_ionisation_energy_eV": 6.4, "bare_electron_affinity_eV": 0.47}, "film": {"formula": "Si2N2O", "space_group": "Cmc2_1", "lattice_lengths_A": [8.874, 5.489, 4.849], "face": "(100)", "cells_in_the_ending": 1, "outer_planes_before_relaxing": "O, Si₂ at 1.6 Å, N₂ at 1.9 Å, N₂ at 2.5 Å (the cut goes through a plane of O₂, and leaves it partly filled, with O)", "on_the_relaxed_bare_face": "each element's outermost atom lies at a depth of 0.0 Å for O, 1.2 Å for Si and 1.4 Å for N", "note": "The lattice lengths are the unstrained crystal's, and the bare levels the strained film's.", "hse06_gap_eV": 6.65, "r2scan_rvv10_gap_without_spin_orbit_coupling_eV": 5.54, "spin_orbit_coupling_included": false, "bare_ionisation_energy_eV": 8.15, "bare_electron_affinity_eV": 1.5}, "fit": "2 cells of Si₂N₂O(100) on 1 of Ca₂SiO₄(010), with [001] along [001], in 56.7 Å² and 184 atoms; the film is strained by +4.6% and +1.8% in the plane and −1.3% along its normal", "values": {"valence_offset_eV": -0.08, "conduction_offset_eV": 0.64, "work_of_separation_J_per_m2": 2.96, "shortest_distance_across_A": 1.63, "interface_dipole_eV": 1.66, "alignment": "between types I and II, as the two valence edges are nearly level"}, "standard_errors": {}, "definitions": {"valence_offset_eV": "The film's valence edge less the substrate's.", "conduction_offset_eV": "The film's conduction edge less the substrate's.", "work_of_separation_J_per_m2": "The energy to part the interface into two relaxed slabs, with the film still strained.", "shortest_distance_across_A": "The shortest distance between an atom of the substrate and one of the film.", "interface_dipole_eV": "How far joining raises the film's levels against the substrate's, from where a common vacuum level puts them."}, "search": ["the learned potential PET-MAD, with D3's dispersion, relaxed 32 placings, and has a work of separation of 3.25 J/m² for this one, against its own bare slabs", "Ca₂SiO₄ ends, before relaxing and in one cell of its face, in Ca, O₂ at 0.4 Å, Ca₂Si₂O₄ at 1.7 Å (the cut goes through a plane of Ca₂, and leaves it partly filled, with Ca)", "Si₂N₂O ends, before relaxing and in one cell of its face, in O, Si₂ at 1.6 Å, N₂ at 1.9 Å, N₂ at 2.5 Å (the cut goes through a plane of O₂, and leaves it partly filled, with O)"], "other_endings": [], "bonding": "shortest distance across 1.63 Å (Si–O, the film's atom first); contacts within 1.17 times their covalent radii and 0.7 Å of both atoms' shortest: Si–O 3.5 per nm² at 1.63–1.68 Å, O–Ca 5.3 per nm² at 2.12–2.21 Å, N–Ca 3.5 per nm² at 2.55–2.77 Å", "structure": {"cell_A": [[5.072, 0.0, 0.0], [0.0, 11.174, 0.0], [0.0, 0.0, 56.0]], "symbols": "Ca O O Ca Ca Si Si O O O O O O Ca Ca O O Ca Ca Si Si O O O O O O Ca Ca O O Ca Ca Si Si O O O O O O Ca Ca O O Ca Ca Si Si O O O O O O Ca Ca O O Ca Ca Si Si O O O O O O Ca Ca O O Ca Ca Si Si O O O O O O Ca O Si Si N N N N Si Si O O Si Si N N N N Si Si O O Si Si N N N N Si Si O O Si Si N N N N Si Si O O Si Si N N N N Si Si O O Si Si N N N N Si Si O O Si Si N N N N Si Si O O Si Si N N N N Si Si O O Si Si N N N N Si Si O O Si Si N N N N Si Si O", "substrate_atoms": 84, "positions_from_the_learned_potential_A": [[4.86, 10.66, 7.11], [4.6, 8.24, 7.6], [3.61, 1.5, 7.13], [4.94, 3.19, 8.49], [2.58, 8.6, 8.88], [2.82, 1.03, 8.46], [4.88, 6.88, 8.55], [4.28, 5.37, 8.26], [3.41, 10.69, 8.71], [1.18, 0.95, 8.38], [1.39, 6.76, 8.75], [3.42, 1.92, 9.72], [4.05, 7.29, 9.96], [2.63, 5.45, 10.0], [5.04, 0.12, 10.27], [1.41, 9.44, 10.61], [0.97, 3.67, 10.53], [5.06, 7.98, 11.88], [2.58, 2.48, 11.91], [2.15, 10.13, 11.9], [0.38, 4.49, 11.85], [1.09, 5.97, 11.82], [1.51, 0.48, 11.92], [3.77, 10.17, 11.87], [3.83, 4.51, 11.86], [1.03, 3.77, 13.19], [1.51, 9.35, 13.19], [0.0, 0.0, 13.56], [2.54, 5.59, 13.56], [4.04, 7.41, 13.93], [3.56, 1.82, 13.93], [0.05, 3.14, 15.25], [2.48, 8.72, 15.25], [2.9, 1.08, 15.25], [4.71, 6.67, 15.25], [4.05, 5.15, 15.25], [3.56, 10.74, 15.25], [1.28, 1.04, 15.25], [1.26, 6.63, 15.25], [3.56, 1.82, 16.56], [4.04, 7.41, 16.56], [2.54, 5.59, 16.93], [0.0, 0.0, 16.93], [1.51, 9.35, 17.3], [1.03, 3.77, 17.3], [5.02, 8.04, 18.62], [2.59, 2.45, 18.62], [2.17, 10.09, 18.62], [0.37, 4.51, 18.62], [1.03, 6.02, 18.62], [1.51, 0.44, 18.62], [3.8, 10.13, 18.62], [3.81, 4.55, 18.62], [1.03, 3.77, 19.93], [1.51, 9.35, 19.93], [0.0, 0.0, 20.3], [2.54, 5.59, 20.3], [4.04, 7.41, 20.68], [3.56, 1.82, 20.68], [0.06, 3.11, 21.97], [2.48, 8.78, 22.04], [2.9, 1.09, 21.99], [4.7, 6.65, 21.96], [4.06, 5.12, 21.96], [3.58, 10.76, 22.03], [1.28, 1.06, 22.01], [1.25, 6.61, 22.0], [3.57, 1.9, 23.25], [4.0, 7.35, 23.27], [2.55, 5.56, 23.63], [4.99, 0.12, 23.92], [1.44, 9.38, 24.1], [1.04, 3.76, 24.13], [5.0, 8.11, 25.16], [2.6, 2.38, 25.22], [2.17, 10.14, 25.37], [0.4, 4.55, 25.38], [1.08, 6.04, 25.37], [1.61, 0.46, 25.35], [3.75, 9.98, 25.27], [3.87, 4.59, 25.37], [1.14, 3.9, 26.8], [1.49, 9.37, 26.74], [2.71, 5.71, 26.87], [1.27, 6.62, 48.89], [1.39, 6.5, 47.38], [3.98, 4.94, 46.78], [3.12, 6.36, 46.75], [0.57, 4.98, 46.72], [0.61, 7.76, 46.36], [3.13, 3.55, 46.43], [4.0, 7.66, 46.0], [1.41, 3.64, 45.99], [1.33, 3.95, 44.4], [3.81, 7.46, 44.4], [1.48, 3.71, 42.81], [4.02, 7.68, 42.81], [3.19, 3.59, 42.43], [0.66, 7.8, 42.42], [0.66, 5.01, 41.99], [3.19, 6.39, 41.99], [4.02, 4.89, 41.61], [1.48, 6.5, 41.61], [1.29, 6.77, 40.02], [3.83, 4.62, 40.02], [1.48, 6.5, 38.43], [4.02, 4.89, 38.43], [3.19, 6.38, 38.05], [0.66, 5.01, 38.04], [0.66, 7.8, 37.61], [3.19, 3.59, 37.61], [4.02, 7.68, 37.23], [1.48, 3.71, 37.23], [1.29, 3.98, 35.64], [3.83, 7.41, 35.64], [1.48, 3.71, 34.05], [4.02, 7.68, 34.05], [3.19, 3.59, 33.67], [0.66, 7.8, 33.66], [0.66, 5.01, 33.23], [3.19, 6.39, 33.23], [4.02, 4.89, 32.85], [1.48, 6.5, 32.85], [1.26, 6.76, 31.27], [3.84, 4.63, 31.25], [1.42, 6.58, 29.68], [3.95, 4.93, 29.66], [3.13, 6.44, 29.28], [0.58, 5.1, 29.19], [0.64, 7.9, 28.9], [3.09, 3.7, 28.75], [4.01, 7.8, 28.5], [1.35, 3.7, 28.46], [3.88, 7.48, 26.96], [1.27, 1.04, 48.89], [1.39, 0.92, 47.38], [3.98, 10.53, 46.78], [3.12, 0.77, 46.75], [0.57, 10.57, 46.72], [0.61, 2.18, 46.36], [3.13, 9.13, 46.43], [4.0, 2.07, 46.0], [1.41, 9.23, 45.99], [1.33, 9.54, 44.4], [3.81, 1.87, 44.4], [1.48, 9.3, 42.81], [4.02, 2.1, 42.81], [3.19, 9.18, 42.43], [0.66, 2.22, 42.42], [0.66, 10.6, 41.99], [3.19, 0.8, 41.99], [4.02, 10.48, 41.61], [1.48, 0.92, 41.61], [1.29, 1.19, 40.02], [3.83, 10.21, 40.02], [1.48, 0.92, 38.43], [4.02, 10.48, 38.43], [3.19, 0.8, 38.05], [0.66, 10.6, 38.04], [0.66, 2.22, 37.61], [3.19, 9.18, 37.61], [4.02, 2.1, 37.23], [1.48, 9.3, 37.23], [1.29, 9.57, 35.64], [3.83, 1.83, 35.64], [1.48, 9.3, 34.05], [4.02, 2.1, 34.05], [3.19, 9.18, 33.67], [0.66, 2.22, 33.66], [0.66, 10.6, 33.23], [3.19, 0.8, 33.23], [4.02, 10.48, 32.85], [1.48, 0.92, 32.85], [1.29, 1.15, 31.26], [3.89, 10.27, 31.25], [1.45, 0.96, 29.65], [4.0, 10.56, 29.65], [3.15, 0.87, 29.28], [0.62, 10.67, 29.16], [0.57, 2.28, 28.95], [3.16, 9.25, 28.9], [3.97, 2.12, 28.36], [1.49, 9.37, 28.38], [3.96, 1.92, 26.82]], "relaxed_positions_A": [[4.86, 10.66, 7.11], [4.6, 8.24, 7.6], [3.61, 1.5, 7.13], [4.94, 3.19, 8.49], [2.58, 8.6, 8.88], [2.82, 1.03, 8.46], [4.88, 6.88, 8.55], [4.28, 5.37, 8.26], [3.41, 10.69, 8.71], [1.18, 0.95, 8.38], [1.39, 6.76, 8.75], [3.42, 1.92, 9.72], [4.05, 7.29, 9.96], [2.63, 5.45, 10.0], [5.04, 0.12, 10.27], [1.41, 9.44, 10.61], [0.97, 3.67, 10.53], [5.06, 7.98, 11.88], [2.58, 2.48, 11.91], [2.15, 10.13, 11.9], [0.38, 4.49, 11.85], [1.09, 5.97, 11.82], [1.51, 0.48, 11.92], [3.77, 10.17, 11.87], [3.83, 4.51, 11.86], [1.03, 3.77, 13.19], [1.51, 9.35, 13.19], [0.0, 0.0, 13.56], [2.54, 5.59, 13.56], [4.04, 7.41, 13.93], [3.56, 1.82, 13.93], [0.05, 3.14, 15.25], [2.48, 8.72, 15.25], [2.9, 1.08, 15.25], [4.71, 6.67, 15.25], [4.05, 5.15, 15.25], [3.56, 10.74, 15.25], [1.28, 1.04, 15.25], [1.26, 6.63, 15.25], [3.56, 1.82, 16.56], [4.04, 7.41, 16.56], [2.54, 5.59, 16.93], [0.0, 0.0, 16.93], [1.51, 9.35, 17.3], [1.03, 3.77, 17.3], [5.02, 8.04, 18.62], [2.59, 2.45, 18.62], [2.17, 10.09, 18.62], [0.37, 4.51, 18.62], [1.03, 6.02, 18.62], [1.51, 0.44, 18.62], [3.8, 10.13, 18.62], [3.81, 4.55, 18.62], [1.03, 3.77, 19.93], [1.51, 9.35, 19.93], [0.0, 0.0, 20.3], [2.54, 5.59, 20.3], [4.04, 7.41, 20.68], [3.56, 1.82, 20.68], [0.06, 3.11, 21.96], [2.48, 8.78, 22.04], [2.9, 1.08, 21.99], [4.7, 6.65, 21.97], [4.05, 5.12, 21.97], [3.58, 10.76, 22.03], [1.28, 1.05, 22.01], [1.25, 6.61, 22.0], [3.57, 1.9, 23.25], [4.0, 7.35, 23.27], [2.55, 5.57, 23.63], [5.0, 0.12, 23.91], [1.44, 9.38, 24.1], [1.04, 3.76, 24.13], [5.0, 8.11, 25.16], [2.6, 2.39, 25.22], [2.17, 10.15, 25.37], [0.4, 4.56, 25.38], [1.08, 6.04, 25.38], [1.6, 0.47, 25.35], [3.75, 9.99, 25.28], [3.86, 4.59, 25.37], [1.13, 3.9, 26.8], [1.48, 9.38, 26.74], [2.71, 5.7, 26.88], [1.26, 6.63, 48.89], [1.38, 6.51, 47.38], [3.98, 4.94, 46.78], [3.12, 6.36, 46.75], [0.57, 4.99, 46.72], [0.6, 7.77, 46.37], [3.12, 3.55, 46.43], [3.99, 7.66, 46.01], [1.41, 3.65, 46.0], [1.33, 3.95, 44.4], [3.81, 7.46, 44.4], [1.48, 3.71, 42.81], [4.01, 7.69, 42.81], [3.19, 3.59, 42.43], [0.65, 7.81, 42.42], [0.65, 5.01, 41.99], [3.19, 6.39, 41.99], [4.01, 4.89, 41.61], [1.47, 6.51, 41.61], [1.28, 6.78, 40.02], [3.82, 4.62, 40.02], [1.48, 6.51, 38.43], [4.01, 4.89, 38.43], [3.19, 6.39, 38.05], [0.65, 5.01, 38.04], [0.65, 7.81, 37.61], [3.19, 3.6, 37.61], [4.01, 7.69, 37.23], [1.47, 3.71, 37.23], [1.28, 3.98, 35.64], [3.82, 7.42, 35.64], [1.48, 3.71, 34.05], [4.01, 7.69, 34.05], [3.19, 3.59, 33.67], [0.65, 7.81, 33.66], [0.65, 5.01, 33.23], [3.19, 6.39, 33.23], [4.01, 4.89, 32.85], [1.47, 6.51, 32.85], [1.25, 6.77, 31.27], [3.83, 4.63, 31.25], [1.42, 6.58, 29.68], [3.95, 4.93, 29.67], [3.13, 6.44, 29.28], [0.58, 5.1, 29.2], [0.65, 7.9, 28.89], [3.1, 3.7, 28.76], [4.01, 7.8, 28.5], [1.35, 3.7, 28.46], [3.87, 7.47, 26.95], [1.26, 1.04, 48.89], [1.38, 0.92, 47.38], [3.98, 10.53, 46.78], [3.12, 0.77, 46.75], [0.57, 10.57, 46.72], [0.6, 2.18, 46.37], [3.12, 9.14, 46.43], [3.99, 2.07, 46.01], [1.41, 9.23, 46.0], [1.33, 9.54, 44.4], [3.81, 1.87, 44.4], [1.48, 9.3, 42.81], [4.01, 2.1, 42.81], [3.19, 9.18, 42.43], [0.65, 2.22, 42.42], [0.65, 10.6, 41.99], [3.19, 0.8, 41.99], [4.01, 10.48, 41.61], [1.47, 0.92, 41.61], [1.28, 1.19, 40.02], [3.82, 10.21, 40.02], [1.48, 0.92, 38.43], [4.01, 10.48, 38.43], [3.19, 0.8, 38.05], [0.65, 10.6, 38.04], [0.65, 2.22, 37.61], [3.19, 9.18, 37.61], [4.01, 2.1, 37.23], [1.47, 9.3, 37.23], [1.28, 9.57, 35.64], [3.82, 1.83, 35.64], [1.48, 9.3, 34.05], [4.01, 2.1, 34.05], [3.19, 9.18, 33.67], [0.65, 2.22, 33.66], [0.65, 10.6, 33.23], [3.19, 0.8, 33.23], [4.01, 10.48, 32.85], [1.47, 0.92, 32.85], [1.28, 1.15, 31.26], [3.88, 10.26, 31.25], [1.44, 0.96, 29.66], [4.0, 10.56, 29.65], [3.15, 0.87, 29.29], [0.62, 10.67, 29.17], [0.57, 2.28, 28.95], [3.16, 9.25, 28.9], [3.96, 2.12, 28.36], [1.49, 9.37, 28.38], [3.95, 1.92, 26.82]], "largest_force_eV_per_A": 0.03}, "notes_on_the_results": {"warnings": ["Ca₂SiO₄'s bare levels, and so the dipole, are those of its partly filled plane, and may be far from a real surface's. So may the line-up, where the crystals hardly bond.", "Alone, the slab of Si₂N₂O has states deep in its gap, as a face that isn't fully reconstructed does. Its bare levels, the dipole and the work may therefore be far from a real surface's, and so may the line-up where the crystals hardly bond.", "Alone, the slab of Si₂N₂O has rearranged, moving an atom of O by 1.7 Å. Its bare levels are that slab's, and the work is measured against it.", "The joined cell is the search's own, and wasn't started again from the lower bare film, so it may not be the lowest. A lower one would have a higher work, and could have another line-up and dipole.", "The comparison with measurements had each search's own bare slabs and joined cell, so it doesn't test a work that is found this way."]}, "run_times": ["structure search with the learned potential PET-MAD and D3 (184 atoms): 531 s on 16 vCPUs (AMD EPYC).", "r²SCAN+rVV10 potentials and edges of a bulk crystal in our DFT code, 2 runs (10 to 28 atoms): 12 to 15 s each on 16 vCPUs (AMD EPYC).", "HSE06 band edges of a bulk crystal in our DFT code (28 atoms): 21 s on 60 vCPUs (AMD EPYC).", "HSE06 band edges of a bulk crystal in our DFT code (10 atoms): 7 s on 16 vCPUs (AMD EPYC).", "r²SCAN+rVV10 relaxation of a slab in our DFT code, 3 runs (84 to 184 atoms): 46 to 177 s each on 16 vCPUs (AMD EPYC).", "r²SCAN+rVV10 single point of a slab in our DFT code, 3 runs (84 to 184 atoms): 54 to 124 s each on 16 vCPUs (AMD EPYC, Intel Xeon).", "r²SCAN+rVV10 relaxation of the film that starts from the table's slab in our DFT code (100 atoms): 187 s on 16 vCPUs (Intel Xeon).", "r²SCAN+rVV10 single point of the film that starts from the table's slab in our DFT code (100 atoms): 59 s on 16 vCPUs (Intel Xeon).", "HSE06 band edges of Ca₂SiO₄, at listed points and over the zone, in our DFT code (28 atoms): 24 s on 16 vCPUs (Intel Xeon).", "HSE06 band edges of Si₂N₂O, at listed points and over the zone, in our DFT code (10 atoms): 11 s on 16 vCPUs (AMD EPYC)."]}